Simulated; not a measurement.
{"formula": "Gd(HF)(BF4)2F", "space_group": "P2_1/m", "property": "effective masses", "method": {"name": "r²SCAN without spin–orbit coupling or phonons, as the bare bands' conductivity masses, averaged over each edge's carriers at 300 K", "program": "The DFT code and BoltzTraP2 26.3.1"}, "notes": ["A carrier's mass is the harmonic mean over directions.", "The distance to the next band is the least at one k-point, among the states within 0.1 eV of the edge.", "Spin–orbit coupling on its heavy atoms can change the masses markedly.", "The moments are held in their order, which a real crystal may have lost at 300 K. Another order, even of nearly the same energy, can halve or double a heavy mass.", "Values are capped at 50 mₑ. A heavier mass is only rough, and the interpolation's noise can make it far too light.", "Coordinates of k are in the reciprocal axes of the conventional cell.", "The remaining notes are on the crystal's structure and ground state.", "The gap of a halide in r²SCAN is typically 25 to 35% too narrow, by our tests.", "r²SCAN can choose the wrong magnetic order, or give one to a crystal that really has none."], "caution": "Some of these results are doubtful; see the notes after them.", "structure": {"cell": {"a": 7.03, "b": 5.759, "c": 8.648, "beta": 113.12}, "sites": [["Gd", "2e", 0.2307, 0.25, 0.1553], ["B", "2e", 0.4223, 0.25, 0.8107], ["B", "2e", 0.7399, 0.25, 0.5499], ["H", "2e", 0.9417, 0.25, 0.3559], ["F", "2a", 0, 0, 0], ["F", "2e", 0.2761, 0.25, 0.8852], ["F", "2e", 0.3311, 0.25, 0.6405], ["F", "2e", 0.5692, 0.25, 0.3966], ["F", "2e", 0.9212, 0.25, 0.5211], ["F", "2e", 0.9437, 0.25, 0.2453], ["F", "4f", 0.2642, 0.5521, 0.3566], ["F", "4f", 0.4488, 0.5516, 0.1304]], "relaxed_in": "r²SCAN", "starting_structure": "a guess, made by putting other elements into another crystal's structure, and relaxing or resizing it with learned potentials"}, "values": {"electron_mass_mₑ": "over 50", "electron_masses_by_direction_mₑ": {"along b": "over 50", "at 4° from a": "over 50", "at 4° from the normal to the ab plane": "over 50"}, "electron_density_of_states_mass_mₑ": "over 50", "conduction_bottom_at": "zone-boundary point k = (0.5, 0, 0)", "distance_to_the_next_conduction_band_of_its_spin_eV": 0.01, "hole_mass_mₑ": 7.0, "hole_masses_by_direction_mₑ": {"along b": 2.5, "at 2° from [101]": 42, "at 11° from [10−1]": "over 50"}, "hole_density_of_states_mass_mₑ": 9.7, "effective_density_of_valence_states_at_300_K_per_cm3": 7.6e+20, "valence_top_at": "zone-boundary point k = (0, 0, 0.5)", "distance_to_the_next_valence_band_of_its_spin_eV": 0.04}, "ground_state": {"method": "r²SCAN", "program": "dft", "energy_above_hull_meV_per_atom": 0, "magnetic_order": "antiferromagnetic", "kind_of_order_is_decided_in_this_method": false}, "notes_on_the_results": {"notes": ["The conduction band comes within 0.02 eV of its bottom at the zone-boundary point k = (0, 0, 0.5) too.", "Electrons, whose edge lies at the zone-boundary point k = (0.5, 0, 0): 880 mₑ along b, 67000 at 4° from a and over 100000 at 4° from the normal to the ab plane, with a harmonic mean of 2600. Their band comes within 0.02 eV of that edge at the zone-boundary point k = (0, 0, 0.5), where the gap counts as direct. Their density-of-states mass, with all bands and valleys, is 61 mₑ. At the edge's own wavevector, the next band of its spin lies 0.02 eV higher. Among the states within 0.1 eV of the edge, that vertical distance falls to about 0.01 eV.", "Holes, whose edge lies at the zone-boundary point k = (0, 0, 0.5): 2.47 mₑ along b, 41.5 at 2° from [101] and 530 at 11° from [10−1], with a harmonic mean of 6.97. Their density-of-states mass, with all bands and valleys, is 9.69 mₑ. At the edge's own wavevector, the next band of its spin lies 0.15 eV lower. Among the states within 0.1 eV of the edge, that vertical distance falls to about 0.04 eV.", "The conduction bottom is probably gadolinium's empty 4f level, as it chiefly was in 161 of the 162 similar crystals with such heavy electrons whose edges we analysed. The electrons' masses then depend strongly on where that level falls, and in one repeat a second code's was nearly three times as heavy.", "The remaining notes are on the crystal's structure and ground state.", "The magnetic order is undecided, since the lowest states are too close to rank with confidence.", "The gap depends on the order: in r²SCAN and on the same k-points, another state, with a net moment of 7.0 μB per formula unit, has a gap that is 0.08 eV narrower."], "on_the_method": {"known_error": "We have no test on magnets or on bands as narrow as its electrons' and holes', whose masses depend strongly on the functional, and whose real carriers often hop as small polarons."}}, "run_times": {"this_property": ["r²SCAN single point with band energies, 5 runs (28 atoms, 144 k-points, spin-polarised): from 24 s (bands at 53 k-points) to 3.2 min (bands at 320 k-points) on 16 vCPUs, summing to 9.5 min.", "BoltzTraP2, band interpolation and Boltzmann transport (28 atoms, 32 bands, 205 irreducible k-points): 9 s on 4 vCPUs (AMD EPYC).", "Together these used 2.5 vCPU-hours."]}}